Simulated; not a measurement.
{"formula": "InNb3(PO4)6", "space_group": "R3", "property": "surface energy and band edges", "of": {"face": "(1 0 -1 4)", "terminations": ["O (out of 3 O), with O at 0.10 Å, 2 O at 0.59 Å, half a plane of P at 0.87 Å, O at 1.70 Å, half a plane of O at 1.91 Å and 2 P at 2.12 Å beneath it as cut", "half a plane of O, with O at 0.31 Å, 2 O at 0.79 Å, half a plane of P at 0.99 Å, 2 O (out of 3 O) at 1.88 Å and P2O at 2.28 Å beneath it as cut"]}, "method": {"name": "r²SCAN on a slab, with HSE06 for the band edges that are marked so", "program": "dft", "known_error": "We haven't tested such a face's values against measurement."}, "notes": ["The cut isn't flat, but goes round some atoms.", "The cut breaks 4.6 Nb–O (1.96 to 2.00 Å) and 2.8 In–O (2.11 to 2.13 Å) bonds per nm², for the two new faces together.", "The slab's two sides differ, so its energy and stress are their means, and any pair of numbers is in the order of the terminations.", "The slab is bare and stoichiometric. A learned potential (PET-OMat) chose its cut and starting positions, from which r²SCAN relaxed it, with its middle held. A reconstruction may have been missed.", "The remaining notes are on the crystal's structure and ground state.", "In a wide-gap oxide of Ti, V, Nb, Ta, Mo or W, the gap in r²SCAN is typically 0 to 15% below the measured edge of absorption, by our tests."], "caution": "Some of these results are doubtful; see the notes after them.", "structure": {"cell": {"a": 8.691, "c": 22.374}, "sites": [["In", "3a", 0, 0, 0.0006], ["Nb", "3a", 0, 0, 0.2186], ["Nb", "3a", 0, 0, 0.5009], ["Nb", "3a", 0, 0, 0.7171], ["P", "9b", 0.0019, 0.7181, 0.1087], ["P", "9b", 0.0557, 0.3835, 0.2763], ["O", "9b", 0.0058, 0.8136, 0.4545], ["O", "9b", 0.0174, 0.1902, 0.2689], ["O", "9b", 0.0531, 0.8432, 0.7647], ["O", "9b", 0.0616, 0.8389, 0.0558], ["O", "9b", 0.1588, 0.4811, 0.2199], ["O", "9b", 0.1594, 0.6874, 0.8322], ["O", "9b", 0.1704, 0.4431, 0.6143], ["O", "9b", 0.1803, 0.4631, 0.3307]], "relaxed_in": "r²SCAN", "starting_structure": "a guess, made by putting other elements into another crystal's structure, and relaxing or resizing it with learned potentials", "slab": {"atoms": 170, "thickness_A": 22.4, "surface_cell": {"a": 8.69, "b": 12.5, "gamma": 90.0}}}, "values": {"mean_surface_energy_J_per_m2": 1.27, "ionisation_energy_eV": null, "electron_affinity_eV": null, "mean_tensile_surface_stress_averaged_over_directions_N_per_m": 1.1, "outer_atoms_move_out_from_slab_middle_A": [{"O": -1.12}, {"O": 0.31}]}, "ground_state": {"method": "r²SCAN", "program": "dft", "energy_above_hull_meV_per_atom": 0, "magnetic_order": "none"}, "notes_on_the_results": {"notes": ["Once relaxed, the slab seems to have an electric field inside, which tilts its levels from one face to the other. So its levels are unreliable, and aren't given as values.", "Relaxing moves O atoms by up to 1.6 Å, so the values are of a face that has rearranged, and may no longer end as it was cut.", "The slab has a gap of at most 0.2 eV, because its faces have states of their own or charge passes between them. Moments or a larger reconstruction could widen the gap and lower the energy."]}, "run_times": {"this_property": ["The learned potential PET-OMat, first guess at the structure, which DFT may not use (34 atoms): 19 s on 4 vCPUs (AMD EPYC).", "The learned potential PET-OMat, screening and relaxations of candidate slabs, 6 runs: from 8 s (at most 128 atoms) to 11 min (at most 200 atoms, 5 faces) on 16 vCPUs, summing to 34 min.", "r²SCAN single point, 26 runs: from 15 s (34 atoms, 36 k-points) to 24 min (204 atoms, 20 k-points, cell with vacuum) on 16 vCPUs (Intel Xeon), summing to 2.3 h.", "r²SCAN single point, 3 runs (34 atoms, 36 k-points): 50 s each on 4 vCPUs (Intel Xeon), summing to 2.5 min.", "r²SCAN relaxation in a fixed cell, 7 runs (cell with vacuum): from 93 s (68 atoms, 4 k-points, 18 steps) to 16 min (204 atoms, 4 k-points, 21 steps) on 16 vCPUs (Intel Xeon), summing to 46 min.", "r²SCAN single point with band energies, 3 runs (cell with vacuum): from 9.3 min (170 atoms, 12 k-points, bands at 17 k-points) to 15 min (102 atoms, 49 k-points, bands at 20 k-points) on 16 vCPUs (Intel Xeon), summing to 34 min.", "r²SCAN single point with band energies (34 atoms, 16 k-points, bands at 1 k-point): 14 s on 4 vCPUs (Intel Xeon).", "HSE06 single point with band energies (34 atoms, 16 k-points, bands at 4 k-points): 99 s on 16 vCPUs (Intel Xeon).", "HSE06 single point, 2 runs (cell with vacuum): 3.5 min (102 atoms, 4 k-points) and 4.0 min (68 atoms, 9 k-points) on 16 vCPUs (Intel Xeon).", "Together these used 70 vCPU-hours.", "These runs were for 5 cuts of its faces together."]}}